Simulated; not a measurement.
{"series": "Reactions of Sc(MeCp)3 in the gas: abstraction at C–H", "what_changes": "the other molecule", "about": "These values are gathered from the members' own records, and the series may have further members that aren't given here. A pair of members is compared in the methods that have both. The methods disagree on it if two put it in opposite orders, each by more than any stated margin, and it's otherwise too close to tell if one is within that margin. Signs are counted likewise. A percentage is null where the mean size is within the margin. Agreement between methods doesn't show that they're right.", "quantities": [{"quantity": "the reaction's enthalpy at 298 K, in kJ/mol", "methods_and_checks": ["Single points in def2-TZVPD in PySCF, on ωB97X-D3(BJ) structures (or in a few cases ωB97X-V's) that the learned potential OrbMol-v2 proposed, with harmonic thermal terms. Each is one reaction of free molecules in the gas, which was listed by rule, and the pair may react faster in another way. Against measurements on small molecules, ωB97M-V missed three of our five marks. Its reaction enthalpies are off by 7 kJ/mol on average (8%) in 27 cases with no transition metal, which passed, and by 20 (24%) in 14 with one, which missed. Its 16 rates of abstraction are off threefold on average, which passed. Its 12 other rates are off twentyfold, and their changes between like cases by 106%, which missed. The worst are its only two of transition metals: Ti(NMe2)4 with NH3 is ten million times too slow, for no known reason, and Fe(CO)4 with H2, which changes spin, 20,000 times too fast. Its 20 activation energies are off by 7 kJ/mol (42%), which missed. In that order CCSD(T), which lacks that Ti case, is off by 6%, 16%, elevenfold, eightfold and 21%. Four more cases have no calculated rate. Nearly all the rates are of silanes and germanes, and none is of Mo, W, Ru, Rh or Ir, nor of an exchange between centres, a silylation, an addition to an oxo or a transfer of O."], "members": [{"member": "Sc(MeCp)3 + CH3 → Sc(cyclo[C(CH2)CHCHCHCH])(MeCp)2 + CH4 (MeCp is methylcyclopentadienyl, C6H7)", "ωB97M-V": -89.1, "PW6B95-D3(BJ)": -93.1, "PBE0-D3(BJ)": -94.0, "r²SCAN-D4": -94.9}, {"member": "Sc(MeCp)3 + H → Sc(cyclo[C(CH2)CHCHCHCH])(MeCp)2 + H2 (MeCp is methylcyclopentadienyl, C6H7)", "ωB97M-V": -81.5, "PW6B95-D3(BJ)": -84.9, "PBE0-D3(BJ)": -82.9, "r²SCAN-D4": -103.7}, {"member": "Sc(MeCp)3 + OH → Sc(cyclo[C(CH2)CHCHCHCH])(MeCp)2 + H2O (MeCp is methylcyclopentadienyl, C6H7)", "note": "Its own record has doubts.", "ωB97M-V": -140.0, "PW6B95-D3(BJ)": -140.3, "PBE0-D3(BJ)": -145.8, "r²SCAN-D4": -153.3}], "agreement": {"margin": 4.0, "all methods": {"on_each_member's_sign": {"agree": 3, "disagree": 0}, "on_each_pair's_order": {"agree": 2, "disagree": 1}}, "PW6B95-D3(BJ) against ωB97M-V": {"on_each_member's_sign": {"agree": 3, "disagree": 0}, "on_each_pair's_order": {"agree": 3, "disagree": 0}, "mean_difference": -2.57, "mean_absolute_difference_as_percent_of_the_mean_size": 2.5, "mean_absolute_difference_in_changes_between_members_as_percent_of_their_mean_size": 6.3}, "PBE0-D3(BJ) against ωB97M-V": {"on_each_member's_sign": {"agree": 3, "disagree": 0}, "on_each_pair's_order": {"agree": 3, "disagree": 0}, "mean_difference": -4.03, "mean_absolute_difference_as_percent_of_the_mean_size": 3.9, "mean_absolute_difference_in_changes_between_members_as_percent_of_their_mean_size": 7.5}, "r²SCAN-D4 against ωB97M-V": {"on_each_member's_sign": {"agree": 3, "disagree": 0}, "on_each_pair's_order": {"agree": 2, "disagree": 1}, "mean_difference": -13.8, "mean_absolute_difference_as_percent_of_the_mean_size": 13.3, "mean_absolute_difference_in_changes_between_members_as_percent_of_their_mean_size": 28.0}}}, {"quantity": "the enthalpy of the fastest path's highest saddle over the free reactants at 298 K, in kJ/mol", "methods_and_checks": ["Single points in def2-TZVPD in PySCF, on ωB97X-D3(BJ) structures (or in a few cases ωB97X-V's) that the learned potential OrbMol-v2 proposed, with harmonic thermal terms. Each is one reaction of free molecules in the gas, which was listed by rule, and the pair may react faster in another way. Against measurements on small molecules, ωB97M-V missed three of our five marks. Its reaction enthalpies are off by 7 kJ/mol on average (8%) in 27 cases with no transition metal, which passed, and by 20 (24%) in 14 with one, which missed. Its 16 rates of abstraction are off threefold on average, which passed. Its 12 other rates are off twentyfold, and their changes between like cases by 106%, which missed. The worst are its only two of transition metals: Ti(NMe2)4 with NH3 is ten million times too slow, for no known reason, and Fe(CO)4 with H2, which changes spin, 20,000 times too fast. Its 20 activation energies are off by 7 kJ/mol (42%), which missed. In that order CCSD(T), which lacks that Ti case, is off by 6%, 16%, elevenfold, eightfold and 21%. Four more cases have no calculated rate. Nearly all the rates are of silanes and germanes, and none is of Mo, W, Ru, Rh or Ir, nor of an exchange between centres, a silylation, an addition to an oxo or a transfer of O."], "members": [{"member": "Sc(MeCp)3 + CH3 → Sc(cyclo[C(CH2)CHCHCHCH])(MeCp)2 + CH4 (MeCp is methylcyclopentadienyl, C6H7)", "ωB97M-V": 37.9, "PW6B95-D3(BJ)": 25.6, "PBE0-D3(BJ)": 21.7, "r²SCAN-D4": 19.9}, {"member": "Sc(MeCp)3 + OH → Sc(cyclo[C(CH2)CHCHCHCH])(MeCp)2 + H2O (MeCp is methylcyclopentadienyl, C6H7)", "note": "Its own record has doubts.", "ωB97M-V": -172.9, "PW6B95-D3(BJ)": -168.1, "PBE0-D3(BJ)": -183.8, "r²SCAN-D4": -203.1}], "agreement": {"margin": 4.0, "all methods": {"on_each_member's_sign": {"agree": 2, "disagree": 0}, "on_each_pair's_order": {"agree": 1, "disagree": 0}}, "PW6B95-D3(BJ) against ωB97M-V": {"on_each_member's_sign": {"agree": 2, "disagree": 0}, "on_each_pair's_order": {"agree": 1, "disagree": 0}, "mean_difference": -3.75, "mean_absolute_difference_as_percent_of_the_mean_size": 8.1, "mean_absolute_difference_in_changes_between_members_as_percent_of_their_mean_size": 8.1}, "PBE0-D3(BJ) against ωB97M-V": {"on_each_member's_sign": {"agree": 2, "disagree": 0}, "on_each_pair's_order": {"agree": 1, "disagree": 0}, "mean_difference": -13.6, "mean_absolute_difference_as_percent_of_the_mean_size": 12.9, "mean_absolute_difference_in_changes_between_members_as_percent_of_their_mean_size": 2.5}, "r²SCAN-D4 against ωB97M-V": {"on_each_member's_sign": {"agree": 2, "disagree": 0}, "on_each_pair's_order": {"agree": 1, "disagree": 0}, "mean_difference": -24.1, "mean_absolute_difference_as_percent_of_the_mean_size": 22.9, "mean_absolute_difference_in_changes_between_members_as_percent_of_their_mean_size": 5.8}}}]}